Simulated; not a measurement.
{"material": "Pm-3m LaAlO₃(110) on Pm-3m SrTiO₃(110)", "family": "junctions of semiconductors and insulators", "design": {"substrate": "SrTiO3", "film": "LaAlO3 Pm-3m", "fit": 1}, "method": "One abrupt interface between two stoichiometric slabs in vacuum, at 0 K, with the film strained to the substrate. Indices are on the axes of each space group's standard setting. Each crystal was relaxed beforehand in r²SCAN+rVV10 in VASP. The learned potential PET-MAD ranked its faces and endings, and with D3 chose the arrangement, and but for magnetic metals and some other magnets set the film's thinning and inner displacements and each slab's far face, which DFT holds as they are. r²SCAN+rVV10 in our DFT code (PAW, 480 eV, dipole correction) relaxed up to 6 Å on each side of the interface, and the same atoms of each slab alone, for up to three pairs of endings. The values are those of the pair with the highest work of separation less the cost of its two cuts, which is the potential's less what the bare slabs gain in DFT. Band edges are those of the unstrained bulk crystals in HSE06, plus any spin–orbit shift from r²SCAN in VASP, lined up by the atoms' potentials in each slab's middle, and followed to the interface along any field there.", "check_against_measurements": {"summary": "The valence offsets were compared with published measurements on 103 pairs, whatever face was measured, and the conduction offsets on 40, many of them derived from measured gaps. They were 0.91 and 0.93 eV off (root mean square). Half of the valence offsets were within 0.38 eV, but 19 missed by over 1 eV, and the worst by 3.9 eV. Sorted afterwards, those with a face that is said to be made neutral by a partly filled plane, or with a warning of a field, did no better than predicting no change, and those with a gap of over 6 eV were about 1.2 eV off. The work and the dipole are unchecked. About a fifth of the library was added after this comparison: most of its magnets, ordered alloys and semimetals, every crystal of over 24 atoms, and those with Pr, Nd or a noble gas.", "properties": {"valence offset": {"bar": "missed, with a mean error in a change of 0.92 eV, against a bar of 0.35 and 1.76 for predicting no change", "least_change_taken_as_resolved": "0.95 eV"}, "conduction offset": {"bar": "missed, with a mean error in a change of 0.70 eV, against a bar of 0.35 and 1.42 for predicting no change", "least_change_taken_as_resolved": "0.95 eV"}}}, "warnings": ["Nothing tests how far the two crystals would react in time, or whether this interface could be grown. Other faces, endings or oxygen contents can give very different values."], "caution": "Some of these results are doubtful; see the notes after them.", "substrate": {"formula": "SrTiO3", "space_group": "Pm-3m", "lattice_lengths_A": [3.902, 3.902, 3.902], "face": "(110)", "cells_in_the_ending": 1, "outer_planes_before_relaxing": "O, SrTiO at 1.4 Å, O₂ at 2.8 Å (the cut goes through a plane of O₂, and leaves it partly filled, with O)", "on_the_relaxed_bare_face": "each element's outermost atom lies at a depth of 0.0 Å for O, 1.0 Å for Ti and 1.0 Å for Sr", "hse06_gap_eV": 3.34, "r2scan_rvv10_gap_without_spin_orbit_coupling_eV": 2.27, "spin_orbit_coupling_included": true, "bare_ionisation_energy_eV": 7.16, "bare_electron_affinity_eV": 3.83}, "film": {"formula": "LaAlO3", "space_group": "Pm-3m", "lattice_lengths_A": [3.775, 3.775, 3.775], "face": "(110)", "cells_in_the_ending": 1, "outer_planes_before_relaxing": "O, LaAlO at 1.3 Å, O₂ at 2.7 Å (the cut goes through a plane of O₂, and leaves it partly filled, with O)", "on_the_relaxed_bare_face": "each element's outermost atom lies at a depth of 0.0 Å for O, 0.9 Å for La and 1.1 Å for Al", "note": "The lattice lengths are the unstrained crystal's, and the bare levels the strained film's.", "hse06_gap_eV": 4.87, "r2scan_rvv10_gap_without_spin_orbit_coupling_eV": 4.0, "spin_orbit_coupling_included": true, "bare_ionisation_energy_eV": 7.25, "bare_electron_affinity_eV": 2.38}, "fit": "1 cell of LaAlO₃(110) on 1 of SrTiO₃(110), with [001] along [001], in 21.5 Å² and 70 atoms; the film is strained by +3.4% and +3.4% in the plane and −1.4% along its normal", "values": {"valence_offset_eV": -0.13, "conduction_offset_eV": 1.4, "work_of_separation_J_per_m2": 3.41, "shortest_distance_across_A": 1.91, "interface_dipole_eV": -0.05, "alignment": "between types I and II, as the two valence edges are nearly level"}, "standard_errors": {}, "definitions": {"valence_offset_eV": "The film's valence edge less the substrate's.", "conduction_offset_eV": "The film's conduction edge less the substrate's.", "work_of_separation_J_per_m2": "The energy to part the interface into two relaxed slabs, with the film still strained.", "shortest_distance_across_A": "The shortest distance between an atom of the substrate and one of the film.", "interface_dipole_eV": "How far joining raises the film's levels against the substrate's, from where a common vacuum level puts them."}, "search": ["the learned potential PET-MAD, with D3's dispersion, relaxed 32 placings, and has a work of separation of 3.52 J/m² for this one", "SrTiO₃ ends, before relaxing and in one cell of its face, in O, SrTiO at 1.4 Å, O₂ at 2.8 Å (the cut goes through a plane of O₂, and leaves it partly filled, with O)", "LaAlO₃ ends, before relaxing and in one cell of its face, in O, LaAlO at 1.3 Å, O₂ at 2.7 Å (the cut goes through a plane of O₂, and leaves it partly filled, with O)"], "other_endings": [], "bonding": "shortest distance across 1.91 Å (Al–O, the film's atom first); contacts within 1.17 times their covalent radii and 0.7 Å of both atoms' shortest: Al–O 4.6 per nm² at 1.91 Å, O–Ti 4.6 per nm² at 1.94 Å, La–O 4.6 per nm² at 2.67 Å, O–Sr 4.6 per nm² at 2.72 Å", "structure": {"cell_A": [[3.902, 0.0, 0.0], [0.0, 5.518, 0.0], [0.0, 0.0, 50.4]], "symbols": "O Sr Ti O O O Sr Ti O O O Sr Ti O O O Sr Ti O O O Sr Ti O O O Sr Ti O O O Sr Ti O O O La Al O O O La Al O O O La Al O O O La Al O O O La Al O O O La Al O O O La Al O O", "substrate_atoms": 35, "positions_from_the_learned_potential_A": [[1.95, 4.44, 6.68], [0.0, 0.07, 7.76], [1.95, 3.03, 7.71], [0.0, 2.6, 7.59], [1.95, 1.2, 9.0], [1.95, 3.96, 9.26], [0.0, 2.79, 10.53], [1.95, 0.07, 10.49], [0.0, 5.5, 10.5], [1.95, 4.14, 11.88], [1.95, 1.38, 11.88], [0.0, 0.0, 13.26], [1.95, 2.76, 13.26], [0.0, 2.76, 13.26], [1.95, 1.38, 14.64], [1.95, 4.14, 14.64], [0.0, 2.76, 16.02], [1.95, 0.0, 16.02], [0.0, 0.0, 16.02], [1.95, 4.14, 17.4], [1.95, 1.38, 17.4], [0.0, 0.0, 18.78], [1.95, 2.76, 18.78], [0.0, 2.76, 18.78], [1.96, 1.38, 20.16], [1.96, 4.14, 20.16], [3.89, 2.76, 21.52], [1.92, 0.0, 21.53], [0.01, 5.52, 21.54], [1.96, 4.13, 22.9], [1.96, 1.39, 22.91], [3.89, 0.01, 24.29], [1.94, 2.76, 24.29], [0.0, 2.76, 24.33], [1.95, 4.14, 25.66], [1.95, 1.62, 43.72], [3.9, 2.57, 42.79], [1.95, 0.14, 42.62], [3.9, 5.49, 42.68], [1.95, 4.02, 41.66], [1.95, 1.23, 41.18], [3.9, 5.46, 40.09], [1.95, 2.76, 40.11], [3.9, 2.81, 40.12], [1.95, 1.51, 38.67], [1.95, 4.24, 38.89], [3.9, 2.76, 37.47], [1.95, 0.0, 37.47], [3.9, 0.0, 37.47], [1.95, 4.14, 36.15], [1.95, 1.38, 36.15], [3.9, 0.0, 34.84], [1.95, 2.76, 34.84], [3.9, 2.76, 34.84], [1.95, 1.38, 33.52], [1.95, 4.14, 33.52], [3.9, 2.76, 32.2], [1.95, 0.0, 32.2], [3.9, 0.0, 32.2], [1.95, 4.14, 30.9], [1.95, 1.38, 30.9], [3.9, 0.01, 29.57], [1.95, 2.76, 29.59], [3.9, 2.76, 29.59], [1.95, 1.39, 28.28], [1.95, 4.13, 28.27], [3.89, 2.77, 26.99], [1.95, 0.0, 26.97], [0.0, 5.51, 27.01], [1.96, 1.38, 25.66]], "relaxed_positions_A": [[1.95, 4.44, 6.68], [0.0, 0.07, 7.76], [1.95, 3.03, 7.71], [0.0, 2.6, 7.59], [1.95, 1.2, 9.0], [1.95, 3.96, 9.26], [0.0, 2.79, 10.53], [1.95, 0.07, 10.49], [0.0, 5.5, 10.5], [1.95, 4.14, 11.88], [1.95, 1.38, 11.88], [0.0, 0.0, 13.26], [1.95, 2.76, 13.26], [0.0, 2.76, 13.26], [1.95, 1.38, 14.64], [1.95, 4.14, 14.64], [0.0, 2.76, 16.02], [1.95, 0.0, 16.02], [0.0, 0.0, 16.02], [1.95, 4.14, 17.4], [1.95, 1.38, 17.4], [0.0, 0.0, 18.78], [1.95, 2.76, 18.78], [0.0, 2.76, 18.78], [1.95, 1.38, 20.15], [1.95, 4.14, 20.15], [3.89, 2.76, 21.52], [1.93, 0.0, 21.54], [0.0, 5.52, 21.54], [1.95, 4.13, 22.9], [1.95, 1.39, 22.9], [3.9, 0.0, 24.3], [1.95, 2.76, 24.29], [0.0, 2.76, 24.33], [1.95, 4.13, 25.66], [1.95, 1.62, 43.74], [3.9, 2.57, 42.82], [1.95, 0.14, 42.65], [3.9, 5.49, 42.71], [1.95, 4.02, 41.69], [1.95, 1.23, 41.2], [3.9, 5.46, 40.12], [1.95, 2.76, 40.13], [3.9, 2.81, 40.14], [1.95, 1.51, 38.69], [1.95, 4.24, 38.91], [3.9, 2.76, 37.49], [1.95, 0.0, 37.49], [3.9, 0.0, 37.49], [1.95, 4.14, 36.18], [1.95, 1.38, 36.18], [3.9, 0.0, 34.86], [1.95, 2.76, 34.86], [3.9, 2.76, 34.86], [1.95, 1.38, 33.55], [1.95, 4.14, 33.55], [3.9, 2.76, 32.23], [1.95, 0.0, 32.23], [3.9, 0.0, 32.23], [1.95, 4.14, 30.91], [1.95, 1.38, 30.91], [3.9, 0.0, 29.59], [1.95, 2.76, 29.6], [3.9, 2.76, 29.6], [1.95, 1.39, 28.28], [1.95, 4.13, 28.28], [3.9, 2.76, 27.0], [1.95, 0.0, 26.97], [0.0, 5.52, 27.02], [1.95, 1.39, 25.66]], "largest_force_eV_per_A": 0.038}, "notes_on_the_results": {"warnings": ["SrTiO₃'s bare levels, and so the dipole, are those of its partly filled plane, and may be far from a real surface's. So may the line-up, where the crystals hardly bond.", "In the slab of LaAlO₃, the elements' potentials have shifted from the bulk's by amounts that differ by 0.26 eV, and their mean places its edges.", "LaAlO₃'s bare levels, and so the dipole, are those of its partly filled plane, and may be far from a real surface's. So may the line-up, where the crystals hardly bond."]}, "run_times": ["structure search with the learned potential PET-MAD and D3 (70 atoms): 126 s on 16 vCPUs (Intel Xeon).", "r²SCAN+rVV10 potentials and edges of a bulk crystal in our DFT code, 2 runs (5 atoms): 4 s each on 16 vCPUs (AMD EPYC).", "HSE06 band edges of a bulk crystal in our DFT code, 2 runs (5 atoms): 5 s each on 16 vCPUs (AMD EPYC, Intel Xeon).", "r²SCAN+rVV10 relaxation of a slab in our DFT code, 3 runs (35 to 70 atoms): 24 to 101 s each on 16 vCPUs (AMD EPYC).", "r²SCAN+rVV10 single point of a slab in our DFT code, 3 runs (35 to 70 atoms): 15 to 73 s each on 16 vCPUs (AMD EPYC, Intel Xeon)."]}